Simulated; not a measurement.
{"formula": "Ce2CmN3", "space_group": "Immm", "property": "Bader charges", "method": {"name": "r²SCAN, with Bader's analysis of the density", "program": "our DFT code", "known_error": "In our tests on over 100 crystals, our DFT code's and VASP's mean charges of an element differed by 0.01 e in the median, and by about 0.3 e at most, in perchlorates, where our DFT code's match a calculation with all the electrons."}, "notes": ["A Bader charge is not an oxidation state: in a salt it's usually smaller, and in an alloy it also counts how the atoms share the space.", "Our own script averages the atoms' charges, and gives any maximum of the density on a bond between two like atoms of a non-metal or metalloid to those atoms.", "Electrons between the atoms, as in an electride, count as an atom's unless the density has a maximum there.", "The values leave out spin–orbit coupling.", "The remaining notes are on the crystal's structure and ground state.", "Nearly all the compounds of Cm from which the hull is built are copies of like elements' compounds, so a missing competing phase is likelier than usual.", "r²SCAN leaves the 4f electron of trivalent Ce at the Fermi level, which can make an insulator a metal. A partly filled 4f shell has several states in r²SCAN, and a calculation can end in one that is up to 0.1 eV per atom above the lowest.", "r²SCAN can give a metal moments that are too large, or that the real one lacks, and can choose the wrong order."], "caution": "The crystal's structure or ground state is in some doubt; see the notes after the results.", "values": {"mean_charges_e": {"Ce": 1.79, "Cm": 1.69, "N": -1.76}, "mean_basin_volumes_Å3": {"Ce": 17.9, "Cm": 18.2, "N": 14.5}}, "structure": {"cell": {"a": 3.575, "b": 5.072, "c": 10.746}, "sites": [["Ce", "4i", 0, 0, 0.3334], ["Cm", "2a", 0, 0, 0], ["N", "2d", 0.5, 0, 0.5], ["N", "4j", 0.5, 0, 0.1681]], "relaxed_in": "r²SCAN", "starting_structure": "a guess, made by putting other elements into another crystal's structure, with its cell estimated from like compounds, by learned potentials and a fit to DFT's volumes"}, "ground_state": {"method": "r²SCAN", "program": "our DFT code", "energy_above_hull_meV_per_atom": 4, "magnetic_order": "antiferromagnetic", "kind_of_order_is_decided_in_this_method": false}, "notes_on_the_results": {"notes": ["The remaining notes are on the crystal's structure and ground state.", "The magnetic order is undecided, since the lowest states are too close to rank with confidence."]}, "run_times": {"this_property": ["Our DFT code, r²SCAN single point with Bader charges (12 atoms, 512 k-points, spin-polarised): 61 s on 16 vCPUs (Intel Xeon)."]}}